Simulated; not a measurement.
{"formula": "SnNb3O6", "space_group": "P6_3/mcm", "property": "orbital make-up of the electronic states", "method": {"name": "r²SCAN, with Löwdin's projections of the states", "program": "our DFT code", "known_error": "In our tests on 61 crystals, our DFT code and VASP agreed within 0.05 eV on a centre and 1 point on a share nine times in ten, but another choice of orbitals often changes a share by 10 to 60% of itself, and typically moves a centre by 0.1 eV, or by 0.3 for an early metal's d and 0.7 for a metal's p."}, "notes": ["Our DFT code projects the states on free atoms' orbitals, made orthogonal by Löwdin's method, and our own script averages over energy, so counts and shares are approximate.", "A shell's centre is the mean energy of the middle 80% of its filled states, over all its element's atoms, and its marks are the means around their 10% and 90% points. Its count includes its share of the bonds, so a formally empty shell has one too.", "What a shell has below the lowest energy that is counted, as in the 2s bands of N, O and F, is left out, so its count can be short.", "Energies are from the Fermi level, and states are counted down to −12 eV, or −17 for Sn 5s. A shell may have gaps between its marks, so its centre is a mean and needn't be a level. Weight in a distant band can pull a mark far out, and the centre too.", "Densities of states are of both spins, and are converged to about 5%, except beside narrow peaks and in dips. Those at the Fermi level are averaged over about 0.1 eV, so beside a steep edge they take in its tail.", "The rest of the states lies in shells that aren't named, such as most elements' outer s, or in no orbital, as between the atoms. Most metals' empty p shells aren't projected on, so their neighbours' counts and shares take in part of that weight.", "These states are calculated without spin–orbit coupling, which would split Sn 5p."], "values": {"filled_shells": {"Sn 5s": {"electrons_per_atom": 1.9, "centre_eV": -5.18, "lower_mark_eV": -8.4, "upper_mark_eV": -1.6}, "Sn 5p": {"electrons_per_atom": 0.8, "centre_eV": -5.15, "lower_mark_eV": -6.9, "upper_mark_eV": -1.8}, "Nb 4d": {"electrons_per_atom": 3.2, "centre_eV": -3.31, "lower_mark_eV": -6.7, "upper_mark_eV": -0.2}, "O 2p": {"electrons_per_atom": 4.8, "centre_eV": -4.76, "lower_mark_eV": -6.7, "upper_mark_eV": -3.1}}, "states_at_the_fermi_level_per_eV_per_atom": 0.24, "mean_states_per_eV_per_atom_in_ranges_from_the_fermi_level": {"−1.5 to 0 eV": 0.35, "−0.3 to 0 eV": 0.74, "0 to 0.3 eV": 0.13, "0 to 1.5 eV": 0.067}, "shares_at_the_fermi_level_percent": {"Nb 4d": 79, "O 2p": 17, "Sn 5p": 1, "the rest": 3}, "states_at_the_fermi_level_per_eV_per_atom_of_its_element": {"Sn 5s": 0.003, "Sn 5p": 0.025, "Nb 4d": 0.64, "O 2p": 0.07}}, "structure": {"cell": {"a": 5.088, "c": 12.616}, "sites": [["Sn", "2b", 0, 0, 0], ["Nb", "2a", 0, 0, 0.25], ["Nb", "4c", "1/3", "2/3", 0.25], ["O", "12k", 0.3296, 0, 0.1511]], "relaxed_in": "r²SCAN", "starting_structure": "a guess, made by putting other elements into a known structure and scaling its cell"}, "ground_state": {"method": "r²SCAN", "program": "our DFT code", "energy_above_hull_meV_per_atom": 202, "magnetic_order": "none"}, "notes_on_the_results": {"notes": ["Within 1.5 eV of the Fermi level the density of states, per eV and atom and averaged over about 0.1 eV, is highest (1.12) at −0.30 eV. It stays above half of that from −0.53 to −0.08 eV. Unaveraged, it is under 0.002, as in a gap or a very light band, from about +1.34 to +1.69 eV."]}, "run_times": {"this_property": ["Our DFT code, r²SCAN single point with density of states (20 atoms, 192 k-points, 1,350-point k-mesh for the density of states): 20 s on 16 vCPUs (AMD EPYC)."]}}